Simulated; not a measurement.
{"formula": "Y5Ir19P12", "space_group": "P-62m", "property": "Bader charges", "method": {"name": "r²SCAN, with Bader's analysis of the density", "program": "our DFT code", "known_error": "In our tests on over 100 crystals, our DFT code's and VASP's mean charges of an element differed by 0.01 e in the median, and by about 0.3 e at most, in perchlorates, where our DFT code's match a calculation with all the electrons."}, "notes": ["Sites are numbered by element in the order of the structure's list, and are given only where an element's atoms differ by 0.05 e or more.", "A Bader charge is not an oxidation state: in a salt it's usually smaller, and in an alloy it also counts how the atoms share the space.", "Our own script averages the atoms' charges, and gives any maximum of the density on a bond between two like atoms of a non-metal or metalloid to those atoms.", "Electrons between the atoms, as in an electride, count as an atom's unless the density has a maximum there.", "The values leave out spin–orbit coupling."], "structure": {"cell": {"a": 12.623, "c": 3.965}, "sites": [["Y", "2c", "1/3", "2/3", 0], ["Y", "3g", 0.1828, 0, 0.5], ["Ir", "1a", 0, 0, 0], ["Ir", "3f", 0.5346, 0, 0], ["Ir", "3g", 0.7138, 0, 0.5], ["Ir", "6j", 0.1808, 0.8054, 0], ["Ir", "6k", 0.1332, 0.4938, 0.5], ["P", "3f", 0.3559, 0, 0], ["P", "3f", 0.8216, 0, 0], ["P", "6k", 0.1709, 0.6882, 0.5]], "relaxed_in": "r²SCAN", "starting_structure": "a guess, made by putting other elements into another crystal's structure, and relaxing or resizing it with learned potentials"}, "values": {"mean_charges_e": {"Y": 1.8, "Ir": -0.44, "P": -0.06}, "charges_of_unlike_sites_e": {"Ir1": -1.26, "Ir2": -0.12, "Ir3": -0.41, "Ir4": -0.48, "Ir5": -0.44, "P1": -0.07, "P2": -0.19, "P3": 0.02}, "mean_basin_volumes_Å3": {"Y": 13.5, "Ir": 17.3, "P": 12.6}}, "ground_state": {"method": "r²SCAN", "program": "our DFT code", "energy_above_hull_meV_per_atom": 18, "magnetic_order": "none"}, "run_times": {"this_property": ["Our DFT code, r²SCAN single point with Bader charges (36 atoms, 208 k-points): 1.9 min on 16 vCPUs (Intel Xeon)."]}}